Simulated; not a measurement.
{"series": "Thermal ALD from Ni(CH2CHCH2)2 and SiH3N(CH3)2", "what_changes": "the film or its face", "about": "These values are gathered from the members' own records, and the series may have further members that aren't given here. A pair of members is compared in the methods that have both. The methods disagree on it if two put it in opposite orders, each by more than any stated margin, and it's otherwise too close to tell if one is within that margin. Signs are counted likewise. A percentage is null where the mean size is within the margin. Agreement between methods doesn't show that they're right.", "quantities": [{"quantity": "the lowest temperature at which the film grows, limited or not, in K", "methods_and_checks": ["Our own mean-field simulations of thermal ALD on one face of the film, every 25 °C from 50 to 650 °C, with rate constants from plane-wave DFT: rev-vdW-DF2's structures and vibrations, and each functional's single points. Doses are 10 Pa of the precursor for 2 s and 100 Pa of each co-reactant for 10 s. optB88-vdW is close kin to rev-vdW-DF2, and RPBE has no dispersion, which can give a molecule a false barrier to landing. The model has only the film's own surface and buries free carbon only where a quantity says so, so it can miss the decomposition that ends a real window. It assumes that by-products never return, so that an uphill cycle can run, that a dose of Si or B limits itself, and that just one layer of a compound film can react in a cycle, and mixes freely. It also assumes that H and a co-reactant's own species don't crowd the precursor's, though in DFT's layers they do. Many windows rest on that, so a note gives rev-vdW-DF2's value with shared crowding where it differs. Each cycle has its own list of steps, whose choice can change a carbon-bearing precursor's growth hundreds of times, and decide whether there is any. A full layer can jam, since a step's products need their whole size in it, which can give a false lack of growth. Growth can be very sensitive to those sizes: making one residue 7% smaller cut one cycle's a hundredfold, and giving fragments that differ only in H their own sizes, in place of one, moved some onsets by over 200 K, in several functionals alike. Growth counts as the film's where it's near its composition, the precursor doesn't go on depositing with its residues, and no one foreign solid stays favoured, with over one atom a nm² of its foreign elements on the face, through all the doses (in unlimited growth, the precursor's) of the last cycle, or of most of the last ones where they swing. One usually is after some dose, so a real film may be impure. Growth doesn't count as self-limited where a longer dose of the precursor, or of a co-reactant with Al or Zn, was found to raise the deposit steeply, to several layers. All four functionals put every checked deposition from a halide, a carbonyl or RuO4 too far uphill, by about half of its enthalpy's mean size, so a lack of growth, or etching, may be false even where they agree. This model missed our pass mark against published processes (70% of each outcome right, and temperatures within 50 K, better than guessing their median and 75% in order). So did an earlier version, whose cases guided its changes. It ran at its own doses, on flat faces, and is fitted to no case, but wasn't built blind to any. Growth counted, self-limited or not, at any temperature that the paper tried, unless one foreign solid stayed favoured. The figures are rev-vdW-DF2's. Its new cases are too few for a pass. Of 6 processes that grew the metal, it grew it in 3, but all of those are just old cases with one more dose. In 6 that grew an oxide or a nitride, it grew no metal, but nothing else either. For 7 precursors, its temperatures of decomposition were a mean 219 K from the published ones (42% of the absolute temperature; +162 K with its sign), or 120 K (23%; +40 K) if their carbon can become graphite, against 85 K for guessing their median. Many of the published ones are only upper bounds, and one is disputed. On the old cases, which are no test of the changes, it grew the metal in 19 of the 24 that did (RPBE in 4, and rev-vdW-DF2 in 2 if every adsorbate crowds every other), and wrongly in 3 of the 11 that didn't. It was off by 78 K (16%; +58 K) in 18 lowest reported temperatures of growth, against 47 K for guessing, and by 267 K (50%; +255 K) in 8 of decomposition, or 126 K (24%; +37 K) with graphite, against 86 K. Temperatures outside 50 to 650 °C count as those ends, and without graphite 9 of the 15 precursors didn't decompose below 650 °C. Most of the processes that grew the metal burn the ligands of Ru, Rh or Ir, and none confirms the model's growth from a chloride, or of a silicide or an aluminide. The model also missed our pass mark on published processes for Co, Cu, Ni, Pt, W and four nitrides, with no silicide or aluminide among them. They were listed beforehand, but the model was then changed after runs on closely related cycles, and a few weren't calculated. In rev-vdW-DF2 it grew the metal in 13 of 15 that did (7 if every adsorbate crowds every other, and 4 in RPBE), though two of those were only a Cu precursor's own decomposition. The count stayed at 13 until more of nitrogen's steps were added, which made it 14, but that came after these results had been seen, so the gain is no test. It grew the metal in just 2 of 12 more that had been set aside as poorer tests. It grew a conducting nitride in 2 of 10 that did, and only from 450 °C. Of 28 that gave an oxide, another nitride or nothing, it wrongly grew the conductor in 11 (4 with that crowding), and nothing in 14. With O₂ or O₃ as the only co-reactant, all 12 processes of Co, Cu, Ni and W really gave oxides, but it gave the metal in 7. It was off by a mean 122 K (23% of the absolute temperature; +89 K with its sign) in 11 lowest reported temperatures of growth, most of all on the nitrides, against 79 K for guessing their median. In 11 temperatures of decomposition, many only bounds and none on Cu or Ni, it was off by 264 K (51%; +264 K), or 135 K (26%; +84 K) with graphite, against 66 K. Those figures count as 650 °C the 2 that didn't grow below that, and the 7 that didn't decompose (1 with graphite)."], "members": [{"member": "NiSi(010)", "note": "None up to 923 K in rev-vdW-DF2, r²SCAN+rVV10, optB88-vdW and RPBE. The cycles already deposit from 323 K in optB88-vdW (solid C) and 373 K in RPBE (solid SiC), and only the favouring of that solid keeps this from counting. How much of it would form wasn't calculated. Any metal from the precursor by itself grows at this compound face's rates, though it would soon cover the face, so such growth may be false. As the precursor lands, a ligand already lets go of much of its hold on the metal, so its binding includes that, and its first barriers aren't those of the whole molecule. Whether a search finds such a form is partly chance, and can make similar precursors' binding differ by over 2 eV. The precursor's carbon has no sink in the model's main runs, so any that stays shuts the face, and limits the growth by assumption. A lack of deposition by the precursor alone, or a window's upper end, is therefore no sign that it's stable. In the other limit, if its carbon can also become graphite with no barrier, which may be too easy, the precursor alone first goes on depositing at 150 °C in rev-vdW-DF2. Only bare C atoms and chains become graphite, so any other fragments can jam the face, and delay that by over 100 K. At 50 and 125 °C in rev-vdW-DF2; 125 to 175 °C in r²SCAN+rVV10; 50 to 75 and 125 °C in optB88-vdW; 50 and 175 to 200 °C in RPBE the cycles don't settle, but swing, and their mean is given. Such swings need the model's uniform layer, and may not be real. In rev-vdW-DF2 at 50 °C a dose converts or removes nearly all of the main solid in the one layer within reach, so with a deeper reach it might go on. Near or below the simulated amounts of Ni*, DFT's layers rebuild the face or react, so their saturation is unsure, and a real face may go on reacting."}, {"member": "NiSi(111)", "note": "None up to 923 K in rev-vdW-DF2, r²SCAN+rVV10, optB88-vdW and RPBE. The cycles already deposit from 498 K in rev-vdW-DF2 (solid C) and 623 K in RPBE (solid C), and only the favouring of that solid keeps this from counting. How much of it would form wasn't calculated. Any metal from the precursor by itself grows at this compound face's rates, though it would soon cover the face, so such growth may be false. The precursor's carbon has no sink in the model's main runs, so any that stays shuts the face, and limits the growth by assumption. A lack of deposition by the precursor alone, or a window's upper end, is therefore no sign that it's stable. In the other limit, if its carbon can also become graphite with no barrier, which may be too easy, the precursor alone first goes on depositing at 325 °C in rev-vdW-DF2. Only bare C atoms and chains become graphite, so any other fragments can jam the face, and delay that by over 100 K. Growth counts as self-limited at 350 to 375 °C in rev-vdW-DF2; 350 °C in r²SCAN+rVV10, but may not be saturated, since at up to 100 K less the deposit rises steeply with a longer dose. In rev-vdW-DF2 at 375 to 400 °C a dose converts or removes nearly all of the main solid in the one layer within reach, so with a deeper reach it might go on."}, {"member": "NiSi₂(111)", "note": "None up to 923 K in RPBE. With shared crowding, 423 K. Any metal from the precursor by itself grows at this compound face's rates, though it would soon cover the face, so such growth may be false. The precursor's carbon has no sink in the model's main runs, so any that stays shuts the face, and limits the growth by assumption. A lack of deposition by the precursor alone, or a window's upper end, is therefore no sign that it's stable. In the other limit, if its carbon can also become graphite with no barrier, which may be too easy, the precursor alone first goes on depositing at 250 °C in rev-vdW-DF2. Only bare C atoms and chains become graphite, so any other fragments can jam the face, and delay that by over 100 K. At 225 °C in RPBE, where no growth is given, Ni starts to deposit within 200 more cycles, though perhaps not as the pure film. A functional was run so long at one temperature at most, so growth may start late at others too. At 200 °C in r²SCAN+rVV10 the cycles don't settle, but swing, and their mean is given. Such swings need the model's uniform layer, and may not be real. In rev-vdW-DF2 at 100 and 150 to 350 °C a dose converts or removes nearly all of the main solid in the one layer within reach, so with a deeper reach it might go on. Near or below the simulated amounts of Ni*, DFT's layers rebuild the face or react, so their saturation is unsure, and a real face may go on reacting.", "rev-vdW-DF2": 398.0, "r²SCAN+rVV10": 448.0, "optB88-vdW": 423.0}, {"member": "δ-Ni₂Si(100)", "note": "None up to 923 K in rev-vdW-DF2, r²SCAN+rVV10 and optB88-vdW. With shared crowding, 323 K. The cycles already deposit from 523 K in RPBE (solid C), and only the favouring of that solid keeps this from counting. How much of it would form wasn't calculated. Any metal from the precursor by itself grows at this compound face's rates, though it would soon cover the face, so such growth may be false. As the precursor lands, a ligand already lets go of much of its hold on the metal, so its binding includes that, and its first barriers aren't those of the whole molecule. Whether a search finds such a form is partly chance, and can make similar precursors' binding differ by over 2 eV. The precursor's carbon has no sink in the model's main runs, so any that stays shuts the face, and limits the growth by assumption. A lack of deposition by the precursor alone, or a window's upper end, is therefore no sign that it's stable. In the other limit, if its carbon can also become graphite with no barrier, which may be too easy, the precursor alone first goes on depositing at 125 °C in rev-vdW-DF2. Only bare C atoms and chains become graphite, so any other fragments can jam the face, and delay that by over 100 K. Growth counts as self-limited at 150 to 175 °C in optB88-vdW, though it's unlimited at a lower temperature. Only thresholds tell the two apart, so it may still rise in step with the dose. Growth counts as self-limited at 175 °C in rev-vdW-DF2, but may not be saturated, since at up to 100 K less the deposit rises steeply with a longer dose. In rev-vdW-DF2 at 175 to 275 °C a dose converts or removes nearly all of the main solid in the one layer within reach, so with a deeper reach it might go on. Near or below the simulated amounts of Si*, DFT's layers rebuild the face or react, so their saturation is unsure, and a real face may go on reacting.", "RPBE": 698.0}]}, {"quantity": "the lowest temperature at which the precursor by itself goes on depositing its metal, or a carbide, nitride, oxide or phosphide of it, in K", "methods_and_checks": ["Our own mean-field simulations of thermal ALD on one face of the film, every 25 °C from 50 to 650 °C, with rate constants from plane-wave DFT: rev-vdW-DF2's structures and vibrations, and each functional's single points. Doses are 10 Pa of the precursor for 2 s and 100 Pa of each co-reactant for 10 s. optB88-vdW is close kin to rev-vdW-DF2, and RPBE has no dispersion, which can give a molecule a false barrier to landing. The model has only the film's own surface and buries free carbon only where a quantity says so, so it can miss the decomposition that ends a real window. It assumes that by-products never return, so that an uphill cycle can run, that a dose of Si or B limits itself, and that just one layer of a compound film can react in a cycle, and mixes freely. It also assumes that H and a co-reactant's own species don't crowd the precursor's, though in DFT's layers they do. Many windows rest on that, so a note gives rev-vdW-DF2's value with shared crowding where it differs. Each cycle has its own list of steps, whose choice can change a carbon-bearing precursor's growth hundreds of times, and decide whether there is any. A full layer can jam, since a step's products need their whole size in it, which can give a false lack of growth. Growth can be very sensitive to those sizes: making one residue 7% smaller cut one cycle's a hundredfold, and giving fragments that differ only in H their own sizes, in place of one, moved some onsets by over 200 K, in several functionals alike. Growth counts as the film's where it's near its composition, the precursor doesn't go on depositing with its residues, and no one foreign solid stays favoured, with over one atom a nm² of its foreign elements on the face, through all the doses (in unlimited growth, the precursor's) of the last cycle, or of most of the last ones where they swing. One usually is after some dose, so a real film may be impure. Growth doesn't count as self-limited where a longer dose of the precursor, or of a co-reactant with Al or Zn, was found to raise the deposit steeply, to several layers. All four functionals put every checked deposition from a halide, a carbonyl or RuO4 too far uphill, by about half of its enthalpy's mean size, so a lack of growth, or etching, may be false even where they agree. This model missed our pass mark against published processes (70% of each outcome right, and temperatures within 50 K, better than guessing their median and 75% in order). So did an earlier version, whose cases guided its changes. It ran at its own doses, on flat faces, and is fitted to no case, but wasn't built blind to any. Growth counted, self-limited or not, at any temperature that the paper tried, unless one foreign solid stayed favoured. The figures are rev-vdW-DF2's. Its new cases are too few for a pass. Of 6 processes that grew the metal, it grew it in 3, but all of those are just old cases with one more dose. In 6 that grew an oxide or a nitride, it grew no metal, but nothing else either. For 7 precursors, its temperatures of decomposition were a mean 219 K from the published ones (42% of the absolute temperature; +162 K with its sign), or 120 K (23%; +40 K) if their carbon can become graphite, against 85 K for guessing their median. Many of the published ones are only upper bounds, and one is disputed. On the old cases, which are no test of the changes, it grew the metal in 19 of the 24 that did (RPBE in 4, and rev-vdW-DF2 in 2 if every adsorbate crowds every other), and wrongly in 3 of the 11 that didn't. It was off by 78 K (16%; +58 K) in 18 lowest reported temperatures of growth, against 47 K for guessing, and by 267 K (50%; +255 K) in 8 of decomposition, or 126 K (24%; +37 K) with graphite, against 86 K. Temperatures outside 50 to 650 °C count as those ends, and without graphite 9 of the 15 precursors didn't decompose below 650 °C. Most of the processes that grew the metal burn the ligands of Ru, Rh or Ir, and none confirms the model's growth from a chloride, or of a silicide or an aluminide. The model also missed our pass mark on published processes for Co, Cu, Ni, Pt, W and four nitrides, with no silicide or aluminide among them. They were listed beforehand, but the model was then changed after runs on closely related cycles, and a few weren't calculated. In rev-vdW-DF2 it grew the metal in 13 of 15 that did (7 if every adsorbate crowds every other, and 4 in RPBE), though two of those were only a Cu precursor's own decomposition. The count stayed at 13 until more of nitrogen's steps were added, which made it 14, but that came after these results had been seen, so the gain is no test. It grew the metal in just 2 of 12 more that had been set aside as poorer tests. It grew a conducting nitride in 2 of 10 that did, and only from 450 °C. Of 28 that gave an oxide, another nitride or nothing, it wrongly grew the conductor in 11 (4 with that crowding), and nothing in 14. With O₂ or O₃ as the only co-reactant, all 12 processes of Co, Cu, Ni and W really gave oxides, but it gave the metal in 7. It was off by a mean 122 K (23% of the absolute temperature; +89 K with its sign) in 11 lowest reported temperatures of growth, most of all on the nitrides, against 79 K for guessing their median. In 11 temperatures of decomposition, many only bounds and none on Cu or Ni, it was off by 264 K (51%; +264 K), or 135 K (26%; +84 K) with graphite, against 66 K. Those figures count as 650 °C the 2 that didn't grow below that, and the 7 that didn't decompose (1 with graphite)."], "members": [{"member": "NiSi(010)", "note": "With shared crowding, 523 K. Any metal from the precursor by itself grows at this compound face's rates, though it would soon cover the face, so such growth may be false. As the precursor lands, a ligand already lets go of much of its hold on the metal, so its binding includes that, and its first barriers aren't those of the whole molecule. Whether a search finds such a form is partly chance, and can make similar precursors' binding differ by over 2 eV. The precursor's carbon has no sink in the model's main runs, so any that stays shuts the face, and limits the growth by assumption. A lack of deposition by the precursor alone, or a window's upper end, is therefore no sign that it's stable. In the other limit, if its carbon can also become graphite with no barrier, which may be too easy, the precursor alone first goes on depositing at 150 °C in rev-vdW-DF2. Only bare C atoms and chains become graphite, so any other fragments can jam the face, and delay that by over 100 K. Near or below the simulated amounts of Ni*, DFT's layers rebuild the face or react, so their saturation is unsure, and a real face may go on reacting.", "rev-vdW-DF2": 448.0, "r²SCAN+rVV10": 498.0, "optB88-vdW": 473.0, "RPBE": 473.0}, {"member": "NiSi(111)", "note": "With shared crowding, 673 K. Any metal from the precursor by itself grows at this compound face's rates, though it would soon cover the face, so such growth may be false. The precursor's carbon has no sink in the model's main runs, so any that stays shuts the face, and limits the growth by assumption. A lack of deposition by the precursor alone, or a window's upper end, is therefore no sign that it's stable. In the other limit, if its carbon can also become graphite with no barrier, which may be too easy, the precursor alone first goes on depositing at 325 °C in rev-vdW-DF2. Only bare C atoms and chains become graphite, so any other fragments can jam the face, and delay that by over 100 K.", "rev-vdW-DF2": 573.0, "r²SCAN+rVV10": 598.0, "optB88-vdW": 598.0, "RPBE": 648.0}, {"member": "NiSi₂(111)", "note": "With shared crowding, 548 K. Any metal from the precursor by itself grows at this compound face's rates, though it would soon cover the face, so such growth may be false. The precursor's carbon has no sink in the model's main runs, so any that stays shuts the face, and limits the growth by assumption. A lack of deposition by the precursor alone, or a window's upper end, is therefore no sign that it's stable. In the other limit, if its carbon can also become graphite with no barrier, which may be too easy, the precursor alone first goes on depositing at 250 °C in rev-vdW-DF2. Only bare C atoms and chains become graphite, so any other fragments can jam the face, and delay that by over 100 K. Near or below the simulated amounts of Ni*, DFT's layers rebuild the face or react, so their saturation is unsure, and a real face may go on reacting.", "rev-vdW-DF2": 523.0, "r²SCAN+rVV10": 523.0, "optB88-vdW": 523.0, "RPBE": 498.0}, {"member": "δ-Ni₂Si(100)", "note": "With shared crowding, 323 K. Any metal from the precursor by itself grows at this compound face's rates, though it would soon cover the face, so such growth may be false. As the precursor lands, a ligand already lets go of much of its hold on the metal, so its binding includes that, and its first barriers aren't those of the whole molecule. Whether a search finds such a form is partly chance, and can make similar precursors' binding differ by over 2 eV. The precursor's carbon has no sink in the model's main runs, so any that stays shuts the face, and limits the growth by assumption. A lack of deposition by the precursor alone, or a window's upper end, is therefore no sign that it's stable. In the other limit, if its carbon can also become graphite with no barrier, which may be too easy, the precursor alone first goes on depositing at 125 °C in rev-vdW-DF2. Only bare C atoms and chains become graphite, so any other fragments can jam the face, and delay that by over 100 K.", "rev-vdW-DF2": 398.0, "r²SCAN+rVV10": 423.0, "optB88-vdW": 398.0, "RPBE": 373.0}], "agreement": {"margin": 25.0, "all methods but RPBE": {"on_each_member's_sign": {"agree": 4, "disagree": 0}, "on_each_pair's_order": {"agree": 5, "disagree": 0, "too_close_to_tell": 1}}, "all methods": {"on_each_member's_sign": {"agree": 4, "disagree": 0}, "on_each_pair's_order": {"agree": 5, "disagree": 0, "too_close_to_tell": 1}}, "r²SCAN+rVV10 against rev-vdW-DF2": {"on_each_member's_sign": {"agree": 4, "disagree": 0}, "on_each_pair's_order": {"agree": 5, "disagree": 0, "too_close_to_tell": 1}, "mean_difference": 25.0, "mean_absolute_difference_as_percent_of_the_mean_size": 5.1, "mean_absolute_difference_in_changes_between_members_as_percent_of_their_mean_size": 25.0}, "optB88-vdW against rev-vdW-DF2": {"on_each_member's_sign": {"agree": 4, "disagree": 0}, "on_each_pair's_order": {"agree": 6, "disagree": 0}, "mean_difference": 12.5, "mean_absolute_difference_as_percent_of_the_mean_size": 2.6, "mean_absolute_difference_in_changes_between_members_as_percent_of_their_mean_size": 16.7}, "RPBE against rev-vdW-DF2": {"on_each_member's_sign": {"agree": 4, "disagree": 0}, "on_each_pair's_order": {"agree": 5, "disagree": 0, "too_close_to_tell": 1}, "mean_difference": 12.5, "mean_absolute_difference_as_percent_of_the_mean_size": 7.7, "mean_absolute_difference_in_changes_between_members_as_percent_of_their_mean_size": 58.3}}}, {"quantity": "the lowest temperature at which one dose of the precursor by itself leaves a C atom a nm² in broken ligands, in K", "methods_and_checks": ["Our own mean-field simulations of thermal ALD on one face of the film, every 25 °C from 50 to 650 °C, with rate constants from plane-wave DFT: rev-vdW-DF2's structures and vibrations, and each functional's single points. Doses are 10 Pa of the precursor for 2 s and 100 Pa of each co-reactant for 10 s. optB88-vdW is close kin to rev-vdW-DF2, and RPBE has no dispersion, which can give a molecule a false barrier to landing. The model has only the film's own surface and buries free carbon only where a quantity says so, so it can miss the decomposition that ends a real window. It assumes that by-products never return, so that an uphill cycle can run, that a dose of Si or B limits itself, and that just one layer of a compound film can react in a cycle, and mixes freely. It also assumes that H and a co-reactant's own species don't crowd the precursor's, though in DFT's layers they do. Many windows rest on that, so a note gives rev-vdW-DF2's value with shared crowding where it differs. Each cycle has its own list of steps, whose choice can change a carbon-bearing precursor's growth hundreds of times, and decide whether there is any. A full layer can jam, since a step's products need their whole size in it, which can give a false lack of growth. Growth can be very sensitive to those sizes: making one residue 7% smaller cut one cycle's a hundredfold, and giving fragments that differ only in H their own sizes, in place of one, moved some onsets by over 200 K, in several functionals alike. Growth counts as the film's where it's near its composition, the precursor doesn't go on depositing with its residues, and no one foreign solid stays favoured, with over one atom a nm² of its foreign elements on the face, through all the doses (in unlimited growth, the precursor's) of the last cycle, or of most of the last ones where they swing. One usually is after some dose, so a real film may be impure. Growth doesn't count as self-limited where a longer dose of the precursor, or of a co-reactant with Al or Zn, was found to raise the deposit steeply, to several layers. All four functionals put every checked deposition from a halide, a carbonyl or RuO4 too far uphill, by about half of its enthalpy's mean size, so a lack of growth, or etching, may be false even where they agree. This model missed our pass mark against published processes (70% of each outcome right, and temperatures within 50 K, better than guessing their median and 75% in order). So did an earlier version, whose cases guided its changes. It ran at its own doses, on flat faces, and is fitted to no case, but wasn't built blind to any. Growth counted, self-limited or not, at any temperature that the paper tried, unless one foreign solid stayed favoured. The figures are rev-vdW-DF2's. Its new cases are too few for a pass. Of 6 processes that grew the metal, it grew it in 3, but all of those are just old cases with one more dose. In 6 that grew an oxide or a nitride, it grew no metal, but nothing else either. For 7 precursors, its temperatures of decomposition were a mean 219 K from the published ones (42% of the absolute temperature; +162 K with its sign), or 120 K (23%; +40 K) if their carbon can become graphite, against 85 K for guessing their median. Many of the published ones are only upper bounds, and one is disputed. On the old cases, which are no test of the changes, it grew the metal in 19 of the 24 that did (RPBE in 4, and rev-vdW-DF2 in 2 if every adsorbate crowds every other), and wrongly in 3 of the 11 that didn't. It was off by 78 K (16%; +58 K) in 18 lowest reported temperatures of growth, against 47 K for guessing, and by 267 K (50%; +255 K) in 8 of decomposition, or 126 K (24%; +37 K) with graphite, against 86 K. Temperatures outside 50 to 650 °C count as those ends, and without graphite 9 of the 15 precursors didn't decompose below 650 °C. Most of the processes that grew the metal burn the ligands of Ru, Rh or Ir, and none confirms the model's growth from a chloride, or of a silicide or an aluminide. The model also missed our pass mark on published processes for Co, Cu, Ni, Pt, W and four nitrides, with no silicide or aluminide among them. They were listed beforehand, but the model was then changed after runs on closely related cycles, and a few weren't calculated. In rev-vdW-DF2 it grew the metal in 13 of 15 that did (7 if every adsorbate crowds every other, and 4 in RPBE), though two of those were only a Cu precursor's own decomposition. The count stayed at 13 until more of nitrogen's steps were added, which made it 14, but that came after these results had been seen, so the gain is no test. It grew the metal in just 2 of 12 more that had been set aside as poorer tests. It grew a conducting nitride in 2 of 10 that did, and only from 450 °C. Of 28 that gave an oxide, another nitride or nothing, it wrongly grew the conductor in 11 (4 with that crowding), and nothing in 14. With O₂ or O₃ as the only co-reactant, all 12 processes of Co, Cu, Ni and W really gave oxides, but it gave the metal in 7. It was off by a mean 122 K (23% of the absolute temperature; +89 K with its sign) in 11 lowest reported temperatures of growth, most of all on the nitrides, against 79 K for guessing their median. In 11 temperatures of decomposition, many only bounds and none on Cu or Ni, it was off by 264 K (51%; +264 K), or 135 K (26%; +84 K) with graphite, against 66 K. Those figures count as 650 °C the 2 that didn't grow below that, and the 7 that didn't decompose (1 with graphite)."], "members": [{"member": "NiSi(010)", "note": "Perhaps lower in rev-vdW-DF2, r²SCAN+rVV10, optB88-vdW and RPBE. With shared crowding, 373 K. Any metal from the precursor by itself grows at this compound face's rates, though it would soon cover the face, so such growth may be false. As the precursor lands, a ligand already lets go of much of its hold on the metal, so its binding includes that, and its first barriers aren't those of the whole molecule. Whether a search finds such a form is partly chance, and can make similar precursors' binding differ by over 2 eV. The precursor's carbon has no sink in the model's main runs, so any that stays shuts the face, and limits the growth by assumption. A lack of deposition by the precursor alone, or a window's upper end, is therefore no sign that it's stable. In the other limit, if its carbon can also become graphite with no barrier, which may be too easy, the precursor alone first goes on depositing at 150 °C in rev-vdW-DF2. Only bare C atoms and chains become graphite, so any other fragments can jam the face, and delay that by over 100 K. Near or below the simulated amounts of Ni*, DFT's layers rebuild the face or react, so their saturation is unsure, and a real face may go on reacting.", "rev-vdW-DF2": 323.0, "r²SCAN+rVV10": 323.0, "optB88-vdW": 323.0, "RPBE": 323.0}, {"member": "NiSi(111)", "note": "Perhaps lower in rev-vdW-DF2, r²SCAN+rVV10, optB88-vdW and RPBE. With shared crowding, 548 K. Any metal from the precursor by itself grows at this compound face's rates, though it would soon cover the face, so such growth may be false. The precursor's carbon has no sink in the model's main runs, so any that stays shuts the face, and limits the growth by assumption. A lack of deposition by the precursor alone, or a window's upper end, is therefore no sign that it's stable. In the other limit, if its carbon can also become graphite with no barrier, which may be too easy, the precursor alone first goes on depositing at 325 °C in rev-vdW-DF2. Only bare C atoms and chains become graphite, so any other fragments can jam the face, and delay that by over 100 K.", "rev-vdW-DF2": 323.0, "r²SCAN+rVV10": 323.0, "optB88-vdW": 323.0, "RPBE": 323.0}, {"member": "NiSi₂(111)", "note": "Perhaps lower in rev-vdW-DF2, r²SCAN+rVV10, optB88-vdW and RPBE. With shared crowding, 473 K. Any metal from the precursor by itself grows at this compound face's rates, though it would soon cover the face, so such growth may be false. The precursor's carbon has no sink in the model's main runs, so any that stays shuts the face, and limits the growth by assumption. A lack of deposition by the precursor alone, or a window's upper end, is therefore no sign that it's stable. In the other limit, if its carbon can also become graphite with no barrier, which may be too easy, the precursor alone first goes on depositing at 250 °C in rev-vdW-DF2. Only bare C atoms and chains become graphite, so any other fragments can jam the face, and delay that by over 100 K. Near or below the simulated amounts of Ni*, DFT's layers rebuild the face or react, so their saturation is unsure, and a real face may go on reacting.", "rev-vdW-DF2": 323.0, "r²SCAN+rVV10": 323.0, "optB88-vdW": 323.0, "RPBE": 323.0}, {"member": "δ-Ni₂Si(100)", "note": "Perhaps lower in rev-vdW-DF2, r²SCAN+rVV10, optB88-vdW and RPBE. Any metal from the precursor by itself grows at this compound face's rates, though it would soon cover the face, so such growth may be false. As the precursor lands, a ligand already lets go of much of its hold on the metal, so its binding includes that, and its first barriers aren't those of the whole molecule. Whether a search finds such a form is partly chance, and can make similar precursors' binding differ by over 2 eV. The precursor's carbon has no sink in the model's main runs, so any that stays shuts the face, and limits the growth by assumption. A lack of deposition by the precursor alone, or a window's upper end, is therefore no sign that it's stable. In the other limit, if its carbon can also become graphite with no barrier, which may be too easy, the precursor alone first goes on depositing at 125 °C in rev-vdW-DF2. Only bare C atoms and chains become graphite, so any other fragments can jam the face, and delay that by over 100 K.", "rev-vdW-DF2": 323.0, "r²SCAN+rVV10": 323.0, "optB88-vdW": 323.0, "RPBE": 323.0}], "agreement": {"margin": 25.0, "all methods but RPBE": {"on_each_member's_sign": {"agree": 4, "disagree": 0}, "on_each_pair's_order": {"agree": 0, "disagree": 0, "too_close_to_tell": 6}}, "all methods": {"on_each_member's_sign": {"agree": 4, "disagree": 0}, "on_each_pair's_order": {"agree": 0, "disagree": 0, "too_close_to_tell": 6}}, "r²SCAN+rVV10 against rev-vdW-DF2": {"on_each_member's_sign": {"agree": 4, "disagree": 0}, "on_each_pair's_order": {"agree": 0, "disagree": 0, "too_close_to_tell": 6}, "mean_difference": 0.0, "mean_absolute_difference_as_percent_of_the_mean_size": 0.0, "mean_absolute_difference_in_changes_between_members_as_percent_of_their_mean_size": null}, "optB88-vdW against rev-vdW-DF2": {"on_each_member's_sign": {"agree": 4, "disagree": 0}, "on_each_pair's_order": {"agree": 0, "disagree": 0, "too_close_to_tell": 6}, "mean_difference": 0.0, "mean_absolute_difference_as_percent_of_the_mean_size": 0.0, "mean_absolute_difference_in_changes_between_members_as_percent_of_their_mean_size": null}, "RPBE against rev-vdW-DF2": {"on_each_member's_sign": {"agree": 4, "disagree": 0}, "on_each_pair's_order": {"agree": 0, "disagree": 0, "too_close_to_tell": 6}, "mean_difference": 0.0, "mean_absolute_difference_as_percent_of_the_mean_size": 0.0, "mean_absolute_difference_in_changes_between_members_as_percent_of_their_mean_size": null}}}, {"quantity": "the lowest temperature at which the precursor by itself goes on depositing if its carbon can also become graphite with no barrier, in K", "methods_and_checks": ["Our own mean-field simulations of thermal ALD on one face of the film, every 25 °C from 50 to 650 °C, with rate constants from plane-wave DFT: rev-vdW-DF2's structures and vibrations, and each functional's single points. Doses are 10 Pa of the precursor for 2 s and 100 Pa of each co-reactant for 10 s. optB88-vdW is close kin to rev-vdW-DF2, and RPBE has no dispersion, which can give a molecule a false barrier to landing. The model has only the film's own surface and buries free carbon only where a quantity says so, so it can miss the decomposition that ends a real window. It assumes that by-products never return, so that an uphill cycle can run, that a dose of Si or B limits itself, and that just one layer of a compound film can react in a cycle, and mixes freely. It also assumes that H and a co-reactant's own species don't crowd the precursor's, though in DFT's layers they do. Many windows rest on that, so a note gives rev-vdW-DF2's value with shared crowding where it differs. Each cycle has its own list of steps, whose choice can change a carbon-bearing precursor's growth hundreds of times, and decide whether there is any. A full layer can jam, since a step's products need their whole size in it, which can give a false lack of growth. Growth can be very sensitive to those sizes: making one residue 7% smaller cut one cycle's a hundredfold, and giving fragments that differ only in H their own sizes, in place of one, moved some onsets by over 200 K, in several functionals alike. Growth counts as the film's where it's near its composition, the precursor doesn't go on depositing with its residues, and no one foreign solid stays favoured, with over one atom a nm² of its foreign elements on the face, through all the doses (in unlimited growth, the precursor's) of the last cycle, or of most of the last ones where they swing. One usually is after some dose, so a real film may be impure. Growth doesn't count as self-limited where a longer dose of the precursor, or of a co-reactant with Al or Zn, was found to raise the deposit steeply, to several layers. All four functionals put every checked deposition from a halide, a carbonyl or RuO4 too far uphill, by about half of its enthalpy's mean size, so a lack of growth, or etching, may be false even where they agree. This model missed our pass mark against published processes (70% of each outcome right, and temperatures within 50 K, better than guessing their median and 75% in order). So did an earlier version, whose cases guided its changes. It ran at its own doses, on flat faces, and is fitted to no case, but wasn't built blind to any. Growth counted, self-limited or not, at any temperature that the paper tried, unless one foreign solid stayed favoured. The figures are rev-vdW-DF2's. Its new cases are too few for a pass. Of 6 processes that grew the metal, it grew it in 3, but all of those are just old cases with one more dose. In 6 that grew an oxide or a nitride, it grew no metal, but nothing else either. For 7 precursors, its temperatures of decomposition were a mean 219 K from the published ones (42% of the absolute temperature; +162 K with its sign), or 120 K (23%; +40 K) if their carbon can become graphite, against 85 K for guessing their median. Many of the published ones are only upper bounds, and one is disputed. On the old cases, which are no test of the changes, it grew the metal in 19 of the 24 that did (RPBE in 4, and rev-vdW-DF2 in 2 if every adsorbate crowds every other), and wrongly in 3 of the 11 that didn't. It was off by 78 K (16%; +58 K) in 18 lowest reported temperatures of growth, against 47 K for guessing, and by 267 K (50%; +255 K) in 8 of decomposition, or 126 K (24%; +37 K) with graphite, against 86 K. Temperatures outside 50 to 650 °C count as those ends, and without graphite 9 of the 15 precursors didn't decompose below 650 °C. Most of the processes that grew the metal burn the ligands of Ru, Rh or Ir, and none confirms the model's growth from a chloride, or of a silicide or an aluminide. The model also missed our pass mark on published processes for Co, Cu, Ni, Pt, W and four nitrides, with no silicide or aluminide among them. They were listed beforehand, but the model was then changed after runs on closely related cycles, and a few weren't calculated. In rev-vdW-DF2 it grew the metal in 13 of 15 that did (7 if every adsorbate crowds every other, and 4 in RPBE), though two of those were only a Cu precursor's own decomposition. The count stayed at 13 until more of nitrogen's steps were added, which made it 14, but that came after these results had been seen, so the gain is no test. It grew the metal in just 2 of 12 more that had been set aside as poorer tests. It grew a conducting nitride in 2 of 10 that did, and only from 450 °C. Of 28 that gave an oxide, another nitride or nothing, it wrongly grew the conductor in 11 (4 with that crowding), and nothing in 14. With O₂ or O₃ as the only co-reactant, all 12 processes of Co, Cu, Ni and W really gave oxides, but it gave the metal in 7. It was off by a mean 122 K (23% of the absolute temperature; +89 K with its sign) in 11 lowest reported temperatures of growth, most of all on the nitrides, against 79 K for guessing their median. In 11 temperatures of decomposition, many only bounds and none on Cu or Ni, it was off by 264 K (51%; +264 K), or 135 K (26%; +84 K) with graphite, against 66 K. Those figures count as 650 °C the 2 that didn't grow below that, and the 7 that didn't decompose (1 with graphite)."], "members": [{"member": "NiSi(010)", "note": "With shared crowding, 523 K. Any metal from the precursor by itself grows at this compound face's rates, though it would soon cover the face, so such growth may be false. As the precursor lands, a ligand already lets go of much of its hold on the metal, so its binding includes that, and its first barriers aren't those of the whole molecule. Whether a search finds such a form is partly chance, and can make similar precursors' binding differ by over 2 eV. The precursor's carbon has no sink in the model's main runs, so any that stays shuts the face, and limits the growth by assumption. A lack of deposition by the precursor alone, or a window's upper end, is therefore no sign that it's stable. In the other limit, if its carbon can also become graphite with no barrier, which may be too easy, the precursor alone first goes on depositing at 150 °C in rev-vdW-DF2. Only bare C atoms and chains become graphite, so any other fragments can jam the face, and delay that by over 100 K. Near or below the simulated amounts of Ni*, DFT's layers rebuild the face or react, so their saturation is unsure, and a real face may go on reacting.", "rev-vdW-DF2": 423.0, "r²SCAN+rVV10": 448.0, "optB88-vdW": 423.0, "RPBE": 498.0}, {"member": "NiSi(111)", "note": "With shared crowding, 673 K. Any metal from the precursor by itself grows at this compound face's rates, though it would soon cover the face, so such growth may be false. The precursor's carbon has no sink in the model's main runs, so any that stays shuts the face, and limits the growth by assumption. A lack of deposition by the precursor alone, or a window's upper end, is therefore no sign that it's stable. In the other limit, if its carbon can also become graphite with no barrier, which may be too easy, the precursor alone first goes on depositing at 325 °C in rev-vdW-DF2. Only bare C atoms and chains become graphite, so any other fragments can jam the face, and delay that by over 100 K.", "rev-vdW-DF2": 598.0, "r²SCAN+rVV10": 598.0, "optB88-vdW": 598.0, "RPBE": 623.0}, {"member": "NiSi₂(111)", "note": "With shared crowding, 548 K. Any metal from the precursor by itself grows at this compound face's rates, though it would soon cover the face, so such growth may be false. The precursor's carbon has no sink in the model's main runs, so any that stays shuts the face, and limits the growth by assumption. A lack of deposition by the precursor alone, or a window's upper end, is therefore no sign that it's stable. In the other limit, if its carbon can also become graphite with no barrier, which may be too easy, the precursor alone first goes on depositing at 250 °C in rev-vdW-DF2. Only bare C atoms and chains become graphite, so any other fragments can jam the face, and delay that by over 100 K. Near or below the simulated amounts of Ni*, DFT's layers rebuild the face or react, so their saturation is unsure, and a real face may go on reacting.", "rev-vdW-DF2": 523.0, "r²SCAN+rVV10": 523.0, "optB88-vdW": 523.0, "RPBE": 498.0}, {"member": "δ-Ni₂Si(100)", "note": "With shared crowding, 323 K. Any metal from the precursor by itself grows at this compound face's rates, though it would soon cover the face, so such growth may be false. As the precursor lands, a ligand already lets go of much of its hold on the metal, so its binding includes that, and its first barriers aren't those of the whole molecule. Whether a search finds such a form is partly chance, and can make similar precursors' binding differ by over 2 eV. The precursor's carbon has no sink in the model's main runs, so any that stays shuts the face, and limits the growth by assumption. A lack of deposition by the precursor alone, or a window's upper end, is therefore no sign that it's stable. In the other limit, if its carbon can also become graphite with no barrier, which may be too easy, the precursor alone first goes on depositing at 125 °C in rev-vdW-DF2. Only bare C atoms and chains become graphite, so any other fragments can jam the face, and delay that by over 100 K.", "rev-vdW-DF2": 398.0, "r²SCAN+rVV10": 423.0, "optB88-vdW": 398.0, "RPBE": 373.0}], "agreement": {"margin": 25.0, "all methods but RPBE": {"on_each_member's_sign": {"agree": 4, "disagree": 0}, "on_each_pair's_order": {"agree": 5, "disagree": 0, "too_close_to_tell": 1}}, "all methods": {"on_each_member's_sign": {"agree": 4, "disagree": 0}, "on_each_pair's_order": {"agree": 4, "disagree": 0, "too_close_to_tell": 2}}, "r²SCAN+rVV10 against rev-vdW-DF2": {"on_each_member's_sign": {"agree": 4, "disagree": 0}, "on_each_pair's_order": {"agree": 5, "disagree": 0, "too_close_to_tell": 1}, "mean_difference": 12.5, "mean_absolute_difference_as_percent_of_the_mean_size": 2.6, "mean_absolute_difference_in_changes_between_members_as_percent_of_their_mean_size": 14.3}, "optB88-vdW against rev-vdW-DF2": {"on_each_member's_sign": {"agree": 4, "disagree": 0}, "on_each_pair's_order": {"agree": 5, "disagree": 0, "too_close_to_tell": 1}, "mean_difference": 0.0, "mean_absolute_difference_as_percent_of_the_mean_size": 0.0, "mean_absolute_difference_in_changes_between_members_as_percent_of_their_mean_size": 0.0}, "RPBE against rev-vdW-DF2": {"on_each_member's_sign": {"agree": 4, "disagree": 0}, "on_each_pair's_order": {"agree": 4, "disagree": 0, "too_close_to_tell": 2}, "mean_difference": 12.5, "mean_absolute_difference_as_percent_of_the_mean_size": 7.7, "mean_absolute_difference_in_changes_between_members_as_percent_of_their_mean_size": 50.0}}}, {"quantity": "the width of the film's window of self-limited growth up to 400 °C, in K (25 for each temperature in it)", "methods_and_checks": ["Our own mean-field simulations of thermal ALD on one face of the film, every 25 °C from 50 to 650 °C, with rate constants from plane-wave DFT: rev-vdW-DF2's structures and vibrations, and each functional's single points. Doses are 10 Pa of the precursor for 2 s and 100 Pa of each co-reactant for 10 s. optB88-vdW is close kin to rev-vdW-DF2, and RPBE has no dispersion, which can give a molecule a false barrier to landing. The model has only the film's own surface and buries free carbon only where a quantity says so, so it can miss the decomposition that ends a real window. It assumes that by-products never return, so that an uphill cycle can run, that a dose of Si or B limits itself, and that just one layer of a compound film can react in a cycle, and mixes freely. It also assumes that H and a co-reactant's own species don't crowd the precursor's, though in DFT's layers they do. Many windows rest on that, so a note gives rev-vdW-DF2's value with shared crowding where it differs. Each cycle has its own list of steps, whose choice can change a carbon-bearing precursor's growth hundreds of times, and decide whether there is any. A full layer can jam, since a step's products need their whole size in it, which can give a false lack of growth. Growth can be very sensitive to those sizes: making one residue 7% smaller cut one cycle's a hundredfold, and giving fragments that differ only in H their own sizes, in place of one, moved some onsets by over 200 K, in several functionals alike. Growth counts as the film's where it's near its composition, the precursor doesn't go on depositing with its residues, and no one foreign solid stays favoured, with over one atom a nm² of its foreign elements on the face, through all the doses (in unlimited growth, the precursor's) of the last cycle, or of most of the last ones where they swing. One usually is after some dose, so a real film may be impure. Growth doesn't count as self-limited where a longer dose of the precursor, or of a co-reactant with Al or Zn, was found to raise the deposit steeply, to several layers. All four functionals put every checked deposition from a halide, a carbonyl or RuO4 too far uphill, by about half of its enthalpy's mean size, so a lack of growth, or etching, may be false even where they agree. This model missed our pass mark against published processes (70% of each outcome right, and temperatures within 50 K, better than guessing their median and 75% in order). So did an earlier version, whose cases guided its changes. It ran at its own doses, on flat faces, and is fitted to no case, but wasn't built blind to any. Growth counted, self-limited or not, at any temperature that the paper tried, unless one foreign solid stayed favoured. The figures are rev-vdW-DF2's. Its new cases are too few for a pass. Of 6 processes that grew the metal, it grew it in 3, but all of those are just old cases with one more dose. In 6 that grew an oxide or a nitride, it grew no metal, but nothing else either. For 7 precursors, its temperatures of decomposition were a mean 219 K from the published ones (42% of the absolute temperature; +162 K with its sign), or 120 K (23%; +40 K) if their carbon can become graphite, against 85 K for guessing their median. Many of the published ones are only upper bounds, and one is disputed. On the old cases, which are no test of the changes, it grew the metal in 19 of the 24 that did (RPBE in 4, and rev-vdW-DF2 in 2 if every adsorbate crowds every other), and wrongly in 3 of the 11 that didn't. It was off by 78 K (16%; +58 K) in 18 lowest reported temperatures of growth, against 47 K for guessing, and by 267 K (50%; +255 K) in 8 of decomposition, or 126 K (24%; +37 K) with graphite, against 86 K. Temperatures outside 50 to 650 °C count as those ends, and without graphite 9 of the 15 precursors didn't decompose below 650 °C. Most of the processes that grew the metal burn the ligands of Ru, Rh or Ir, and none confirms the model's growth from a chloride, or of a silicide or an aluminide. The model also missed our pass mark on published processes for Co, Cu, Ni, Pt, W and four nitrides, with no silicide or aluminide among them. They were listed beforehand, but the model was then changed after runs on closely related cycles, and a few weren't calculated. In rev-vdW-DF2 it grew the metal in 13 of 15 that did (7 if every adsorbate crowds every other, and 4 in RPBE), though two of those were only a Cu precursor's own decomposition. The count stayed at 13 until more of nitrogen's steps were added, which made it 14, but that came after these results had been seen, so the gain is no test. It grew the metal in just 2 of 12 more that had been set aside as poorer tests. It grew a conducting nitride in 2 of 10 that did, and only from 450 °C. Of 28 that gave an oxide, another nitride or nothing, it wrongly grew the conductor in 11 (4 with that crowding), and nothing in 14. With O₂ or O₃ as the only co-reactant, all 12 processes of Co, Cu, Ni and W really gave oxides, but it gave the metal in 7. It was off by a mean 122 K (23% of the absolute temperature; +89 K with its sign) in 11 lowest reported temperatures of growth, most of all on the nitrides, against 79 K for guessing their median. In 11 temperatures of decomposition, many only bounds and none on Cu or Ni, it was off by 264 K (51%; +264 K), or 135 K (26%; +84 K) with graphite, against 66 K. Those figures count as 650 °C the 2 that didn't grow below that, and the 7 that didn't decompose (1 with graphite)."], "members": [{"member": "NiSi(010)", "note": "Any metal from the precursor by itself grows at this compound face's rates, though it would soon cover the face, so such growth may be false. As the precursor lands, a ligand already lets go of much of its hold on the metal, so its binding includes that, and its first barriers aren't those of the whole molecule. Whether a search finds such a form is partly chance, and can make similar precursors' binding differ by over 2 eV. The precursor's carbon has no sink in the model's main runs, so any that stays shuts the face, and limits the growth by assumption. A lack of deposition by the precursor alone, or a window's upper end, is therefore no sign that it's stable. In the other limit, if its carbon can also become graphite with no barrier, which may be too easy, the precursor alone first goes on depositing at 150 °C in rev-vdW-DF2. Only bare C atoms and chains become graphite, so any other fragments can jam the face, and delay that by over 100 K. At 50 and 125 °C in rev-vdW-DF2; 125 to 175 °C in r²SCAN+rVV10; 50 to 75 and 125 °C in optB88-vdW; 50 and 175 to 200 °C in RPBE the cycles don't settle, but swing, and their mean is given. Such swings need the model's uniform layer, and may not be real. In rev-vdW-DF2 at 50 °C a dose converts or removes nearly all of the main solid in the one layer within reach, so with a deeper reach it might go on. Near or below the simulated amounts of Ni*, DFT's layers rebuild the face or react, so their saturation is unsure, and a real face may go on reacting.", "rev-vdW-DF2": 0.0, "r²SCAN+rVV10": 0.0, "optB88-vdW": 0.0, "RPBE": 0.0}, {"member": "NiSi(111)", "note": "Any metal from the precursor by itself grows at this compound face's rates, though it would soon cover the face, so such growth may be false. The precursor's carbon has no sink in the model's main runs, so any that stays shuts the face, and limits the growth by assumption. A lack of deposition by the precursor alone, or a window's upper end, is therefore no sign that it's stable. In the other limit, if its carbon can also become graphite with no barrier, which may be too easy, the precursor alone first goes on depositing at 325 °C in rev-vdW-DF2. Only bare C atoms and chains become graphite, so any other fragments can jam the face, and delay that by over 100 K. Growth counts as self-limited at 350 to 375 °C in rev-vdW-DF2; 350 °C in r²SCAN+rVV10, but may not be saturated, since at up to 100 K less the deposit rises steeply with a longer dose. In rev-vdW-DF2 at 375 to 400 °C a dose converts or removes nearly all of the main solid in the one layer within reach, so with a deeper reach it might go on.", "rev-vdW-DF2": 0.0, "r²SCAN+rVV10": 0.0, "optB88-vdW": 0.0, "RPBE": 0.0}, {"member": "NiSi₂(111)", "note": "With shared crowding, 75 K. Any metal from the precursor by itself grows at this compound face's rates, though it would soon cover the face, so such growth may be false. The precursor's carbon has no sink in the model's main runs, so any that stays shuts the face, and limits the growth by assumption. A lack of deposition by the precursor alone, or a window's upper end, is therefore no sign that it's stable. In the other limit, if its carbon can also become graphite with no barrier, which may be too easy, the precursor alone first goes on depositing at 250 °C in rev-vdW-DF2. Only bare C atoms and chains become graphite, so any other fragments can jam the face, and delay that by over 100 K. At 225 °C in RPBE, where no growth is given, Ni starts to deposit within 200 more cycles, though perhaps not as the pure film. A functional was run so long at one temperature at most, so growth may start late at others too. At 200 °C in r²SCAN+rVV10 the cycles don't settle, but swing, and their mean is given. Such swings need the model's uniform layer, and may not be real. In rev-vdW-DF2 at 100 and 150 to 350 °C a dose converts or removes nearly all of the main solid in the one layer within reach, so with a deeper reach it might go on. Near or below the simulated amounts of Ni*, DFT's layers rebuild the face or react, so their saturation is unsure, and a real face may go on reacting.", "rev-vdW-DF2": 50.0, "r²SCAN+rVV10": 25.0, "optB88-vdW": 25.0, "RPBE": 0.0}, {"member": "δ-Ni₂Si(100)", "note": "Any metal from the precursor by itself grows at this compound face's rates, though it would soon cover the face, so such growth may be false. As the precursor lands, a ligand already lets go of much of its hold on the metal, so its binding includes that, and its first barriers aren't those of the whole molecule. Whether a search finds such a form is partly chance, and can make similar precursors' binding differ by over 2 eV. The precursor's carbon has no sink in the model's main runs, so any that stays shuts the face, and limits the growth by assumption. A lack of deposition by the precursor alone, or a window's upper end, is therefore no sign that it's stable. In the other limit, if its carbon can also become graphite with no barrier, which may be too easy, the precursor alone first goes on depositing at 125 °C in rev-vdW-DF2. Only bare C atoms and chains become graphite, so any other fragments can jam the face, and delay that by over 100 K. Growth counts as self-limited at 150 to 175 °C in optB88-vdW, though it's unlimited at a lower temperature. Only thresholds tell the two apart, so it may still rise in step with the dose. Growth counts as self-limited at 175 °C in rev-vdW-DF2, but may not be saturated, since at up to 100 K less the deposit rises steeply with a longer dose. In rev-vdW-DF2 at 175 to 275 °C a dose converts or removes nearly all of the main solid in the one layer within reach, so with a deeper reach it might go on. Near or below the simulated amounts of Si*, DFT's layers rebuild the face or react, so their saturation is unsure, and a real face may go on reacting.", "rev-vdW-DF2": 0.0, "r²SCAN+rVV10": 0.0, "optB88-vdW": 0.0, "RPBE": 0.0}], "agreement": {"margin": 25.0, "all methods but RPBE": {"on_each_member's_sign": {"agree": 0, "disagree": 0, "too_close_to_tell": 4}, "on_each_pair's_order": {"agree": 0, "disagree": 0, "too_close_to_tell": 6}}, "all methods": {"on_each_member's_sign": {"agree": 0, "disagree": 0, "too_close_to_tell": 4}, "on_each_pair's_order": {"agree": 0, "disagree": 0, "too_close_to_tell": 6}}, "r²SCAN+rVV10 against rev-vdW-DF2": {"on_each_member's_sign": {"agree": 0, "disagree": 0, "too_close_to_tell": 4}, "on_each_pair's_order": {"agree": 0, "disagree": 0, "too_close_to_tell": 6}, "mean_difference": -6.25, "mean_absolute_difference_as_percent_of_the_mean_size": null, "mean_absolute_difference_in_changes_between_members_as_percent_of_their_mean_size": null}, "optB88-vdW against rev-vdW-DF2": {"on_each_member's_sign": {"agree": 0, "disagree": 0, "too_close_to_tell": 4}, "on_each_pair's_order": {"agree": 0, "disagree": 0, "too_close_to_tell": 6}, "mean_difference": -6.25, "mean_absolute_difference_as_percent_of_the_mean_size": null, "mean_absolute_difference_in_changes_between_members_as_percent_of_their_mean_size": null}, "RPBE against rev-vdW-DF2": {"on_each_member's_sign": {"agree": 0, "disagree": 0, "too_close_to_tell": 4}, "on_each_pair's_order": {"agree": 0, "disagree": 0, "too_close_to_tell": 6}, "mean_difference": -12.5, "mean_absolute_difference_as_percent_of_the_mean_size": null, "mean_absolute_difference_in_changes_between_members_as_percent_of_their_mean_size": null}}}]}